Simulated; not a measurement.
{"formula": "La2AlSn", "space_group": "Amm2", "property": "Bader charges", "method": {"name": "r²SCAN, with Bader's analysis of the density", "program": "our DFT code", "known_error": "In our tests on over 100 crystals, our DFT code's and VASP's mean charges of an element differed by 0.01 e in the median, and by about 0.3 e at most, in perchlorates, where our DFT code's match a calculation with all the electrons."}, "notes": ["A Bader charge is not an oxidation state: in a salt it's usually smaller, and in an alloy it also counts how the atoms share the space.", "Our own script averages the atoms' charges, and gives any maximum of the density on a bond between two like atoms of a non-metal or metalloid to those atoms.", "Electrons between the atoms, as in an electride, count as an atom's unless the density has a maximum there.", "The values leave out spin–orbit coupling.", "The remaining notes are on the crystal's structure and ground state.", "r²SCAN can give a metal moments that are too large, or that the real one lacks, and can choose the wrong order."], "caution": "The crystal's structure or ground state is in some doubt; see the notes after the results.", "structure": {"cell": {"a": 4.398, "b": 4.745, "c": 11.923}, "sites": [["La", "2a", 0, 0, 0], ["La", "2b", 0.5, 0, 0.2834], ["Al", "2a", 0, 0, 0.7173], ["Sn", "2b", 0.5, 0, 0.5715]], "relaxed_in": "r²SCAN", "starting_structure": "a guess, made by putting other elements into another crystal's structure, and relaxing or resizing it with learned potentials"}, "values": {"mean_charges_e": {"La": 1.26, "Al": -0.63, "Sn": -1.9}, "mean_basin_volumes_Å3": {"La": 27.6, "Al": 29.1, "Sn": 40.1}}, "ground_state": {"method": "r²SCAN", "program": "our DFT code", "energy_above_hull_meV_per_atom": 36, "magnetic_order": "ferromagnetic", "kind_of_order_is_decided_in_this_method": false}, "notes_on_the_results": {"notes": ["The remaining notes are on the crystal's structure and ground state.", "The magnetic order is undecided, since the lowest states are too close to rank with confidence."]}, "run_times": {"this_property": ["Our DFT code, r²SCAN single point with Bader charges (4 atoms, 1,760 k-points, spin-polarised): 63 s on 16 vCPUs (AMD EPYC)."]}}